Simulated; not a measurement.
{"solid": "ZnI2", "about": "A crystal that was tested as a rival to conductors in their atomic layer deposition. It may be unstable, or no solid at these temperatures. It was relaxed from a database's structure, with no shaking. No other forms were searched, so this needn't be the lowest or the usual one.", "method": "Plane-wave PAW DFT, with no Hubbard U or spin–orbit coupling. rev-vdW-DF2 made the structures, and the other functionals are single points on those. Each energy had a search for lower electronic states, and is extrapolated to no smearing. optB88-vdW is close kin to rev-vdW-DF2, so their agreement shows little, and RPBE has no dispersion, which leaves layered and molecular crystals strained or unbound. Every functional's thermal terms come from rev-vdW-DF2's harmonic phonons (by phonopy), at a fixed volume, with no electronic, magnetic or configurational entropy. Melting, sublimation and other changes of phase are ignored.", "lab_check": "This sort of solid hasn't been checked against measurements here.", "formation_in_eV_an_atom": {"from": "solid Zn and I₂ as an ideal gas at 1 bar", "static_energy": {"rev-vdW-DF2": -0.847, "r²SCAN+rVV10": -0.942, "optB88-vdW": -0.912, "RPBE": -0.635}, "agreement_on_that": "The methods agree on the sign, and range over 0.31 eV an atom, or 37% of their mean.", "enthalpy_at_298_K": {"rev-vdW-DF2": -0.834, "r²SCAN+rVV10": -0.929, "optB88-vdW": -0.899, "RPBE": -0.622}, "free_energy_at_200_°C": {"rev-vdW-DF2": -0.585, "r²SCAN+rVV10": -0.68, "optB88-vdW": -0.649, "RPBE": -0.373}, "free_energy_at_300_°C": {"rev-vdW-DF2": -0.534, "r²SCAN+rVV10": -0.629, "optB88-vdW": -0.598, "RPBE": -0.322}, "free_energy_at_400_°C": {"rev-vdW-DF2": -0.484, "r²SCAN+rVV10": -0.579, "optB88-vdW": -0.548, "RPBE": -0.272}}, "in_rev-vdW-DF2": {"space_group": "I4_1/acd (142)", "volume_in_Å³_an_atom": 37.35, "shortest_distances_in_Å": {"I–Zn": 2.63}, "structure": {"cell": {"a_Å": 14.721, "b_Å": 14.721, "c_Å": 14.721, "alpha": 130.698, "beta": 130.698, "gamma": 72.293}, "fractional_positions": "Zn 0.1759 0.9368 0.9884; Zn 0.3126 0.5517 0.9884; Zn 0.5632 0.3241 0.0116; Zn 0.0741 0.5626 0.2609; Zn 0.3017 0.8132 0.7391; Zn 0.6868 0.1983 0.2609; Zn 0.9374 0.4259 0.7391; Zn 0.9483 0.1874 0.0116; Zn 0.5741 0.3132 0.5116; Zn 0.4374 0.6983 0.5116; Zn 0.1868 0.9259 0.4884; Zn 0.6759 0.6874 0.2391; Zn 0.4483 0.4368 0.7609; Zn 0.0632 0.0517 0.2391; Zn 0.8126 0.8241 0.7609; Zn 0.8017 0.0626 0.4884; I 0.5009 0.7591 0.7611; I 0.5091 0.2479 0.7582; I 0.4897 0.7509 0.2418; I 0.7491 0.0103 0.7582; I 0.2521 0.9909 0.2418; I 0.7603 0.5021 0.7611; I 0.7409 0.9991 0.2389; I 0.9979 0.7397 0.2389; I 0.2491 0.4909 0.7389; I 0.2409 0.0021 0.7418; I 0.2603 0.4991 0.2582; I 0.0009 0.2397 0.7418; I 0.4979 0.2591 0.2582; I 0.9897 0.7479 0.7389; I 0.0091 0.2509 0.2611; I 0.7521 0.5103 0.2611; I 0.6250 0.6337 0.5087; I 0.3837 0.3750 0.5087; I 0.8663 0.8750 0.4913; I 0.1250 0.1163 0.4913; I 0.1250 0.6163 0.9913; I 0.3663 0.8750 0.9913; I 0.8837 0.3750 0.0087; I 0.6250 0.1337 0.0087; I 0.8802 0.3802 0.5000; I 0.1302 0.1302 0.0000; I 0.3698 0.3698 0.0000; I 0.1198 0.6198 0.5000; I 0.8698 0.8698 0.0000; I 0.6198 0.1198 0.5000; I 0.3802 0.8802 0.5000; I 0.6302 0.6302 0.0000"}, "phonons": {"atoms_in_the_supercell": 48, "highest_in_cm⁻¹_with_no_LO–TO_splitting": 186, "zero_point_energy_in_eV_an_atom": 0.018, "entropy_at_298_K_in_J/K_a_mole_of_formula_units": 150.0}}, "Kohn–Sham_gap_in_eV_on_the_k-mesh,_which_can_miss_the_band_edges_or_a_crossing": {"rev-vdW-DF2": 2.55, "r²SCAN+rVV10": 3.17, "optB88-vdW": 2.57, "RPBE": 2.82}, "run_times": ["rev-vdW-DF2 relaxation of a crystal (48 atoms): 31 s on 16 vCPUs (AMD EPYC).", "rev-vdW-DF2 single point, with a search for lower electronic states (48 atoms): 57 s on 16 vCPUs (AMD EPYC).", "r²SCAN+rVV10 single point, with a search for lower electronic states (48 atoms): 60 s on 16 vCPUs (AMD EPYC).", "optB88-vdW single point, with a search for lower electronic states (48 atoms): 38 s on 16 vCPUs (AMD EPYC).", "RPBE single point, with a search for lower electronic states (48 atoms): 40 s on 16 vCPUs (AMD EPYC).", "rev-vdW-DF2 forces for phonopy's finite displacements, in the DFT code (48 atoms): 210 s on 16 vCPUs (AMD EPYC)."]}